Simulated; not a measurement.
{"series": "Paramagnetic pairs with Sr on a site of Zr in monoclinic ZrO₂, at the charge 0", "what_changes": "its partner (a small v is a vacancy)", "about": "These values are gathered from the members' own records, and the series may have further members that aren't given here. A pair of members is compared in the methods that have both. The methods disagree on it if two put it in opposite orders, each by more than any stated margin, and it's otherwise too close to tell if one is within that margin. Signs are counted likewise. A percentage is null where the mean size is within the margin. Agreement between methods doesn't show that they're right.", "quantities": [{"quantity": "the principal hyperfine coupling of ¹⁷O, for the shell and along the axis where it's largest in HSE06, in MHz", "methods_and_checks": ["These are calculated by DFT in VASP, in HSE06, a dielectric-dependent PBE0, r²SCAN and PBEsol, all at HSE06's static structure, with no spin–orbit coupling. Even in the hybrids, a small isotropic part can be off by tens of per cent or more for that reason, as each record's tests on radicals show. Each cell has one k-point. For the same spin density a coupling goes as 1/S. Against measured couplings, HSE06's median error in size was 7% for nuclei other than transition-metal guests' own, which passed our check, and 39% for those, which missed it: d³ and d⁵ ions were too small, and the d⁷ and d⁸ ions of Co, Ni and Cu too large."], "members": [{"member": "Cl_O, S = 1/2", "note": "on site 2 of O's 2 kinds (3 Zr at a mean 2.09 Å in the crystal); a small coupling of Zr is rough; never the lowest charge", "HSE06": -285.0, "DD-PBE0": -275.0, "r²SCAN": -308.0, "PBEsol": -198.0}, {"member": "F_O, S = 1/2", "note": "on site 2 of O's 2 kinds (3 Zr at a mean 2.09 Å in the crystal); a small coupling of Zr is rough; never the lowest charge", "HSE06": -236.0, "DD-PBE0": -228.0, "r²SCAN": -255.0, "PBEsol": -189.0}, {"member": "H_i, S = 1/2", "note": "a small coupling of Zr is rough; never the lowest charge", "HSE06": -237.0, "DD-PBE0": -230.0, "r²SCAN": -256.0, "PBEsol": -190.0}, {"member": "Nb_Zr, S = 1/2", "note": "a small coupling of Zr is rough; never the lowest charge", "HSE06": -231.0, "DD-PBE0": -224.0, "r²SCAN": -249.0, "PBEsol": -185.0}, {"member": "Ta_Zr, S = 1/2", "note": "a small coupling of Zr is rough; never the lowest charge", "HSE06": -232.0, "DD-PBE0": -225.0, "r²SCAN": -251.0, "PBEsol": -187.0}], "agreement": {"margin": 1.0, "all methods": {"on_each_member's_sign": {"agree": 5, "disagree": 0}, "on_each_pair's_order": {"agree": 8, "disagree": 0, "too_close_to_tell": 2}}, "DD-PBE0 against HSE06": {"on_each_member's_sign": {"agree": 5, "disagree": 0}, "on_each_pair's_order": {"agree": 8, "disagree": 0, "too_close_to_tell": 2}, "mean_difference": 7.8, "mean_absolute_difference_as_percent_of_the_mean_size": 3.2, "mean_absolute_difference_in_changes_between_members_as_percent_of_their_mean_size": 6.2}, "r²SCAN against HSE06": {"on_each_member's_sign": {"agree": 5, "disagree": 0}, "on_each_pair's_order": {"agree": 8, "disagree": 0, "too_close_to_tell": 2}, "mean_difference": -19.6, "mean_absolute_difference_as_percent_of_the_mean_size": 8.0, "mean_absolute_difference_in_changes_between_members_as_percent_of_their_mean_size": 8.8}, "PBEsol against HSE06": {"on_each_member's_sign": {"agree": 5, "disagree": 0}, "on_each_pair's_order": {"agree": 8, "disagree": 0, "too_close_to_tell": 2}, "mean_difference": 54.4, "mean_absolute_difference_as_percent_of_the_mean_size": 22.3, "mean_absolute_difference_in_changes_between_members_as_percent_of_their_mean_size": 75.2}}}, {"quantity": "the principal hyperfine coupling of ⁹¹Zr, for the shell and along the axis where it's largest in HSE06, in MHz", "methods_and_checks": ["These are calculated by DFT in VASP, in HSE06, a dielectric-dependent PBE0, r²SCAN and PBEsol, all at HSE06's static structure, with no spin–orbit coupling. Even in the hybrids, a small isotropic part can be off by tens of per cent or more for that reason, as each record's tests on radicals show. Each cell has one k-point. For the same spin density a coupling goes as 1/S. Against measured couplings, HSE06's median error in size was 7% for nuclei other than transition-metal guests' own, which passed our check, and 39% for those, which missed it: d³ and d⁵ ions were too small, and the d⁷ and d⁸ ions of Co, Ni and Cu too large."], "members": [{"member": "Cl_O, S = 1/2", "note": "on site 2 of O's 2 kinds (3 Zr at a mean 2.09 Å in the crystal); a small coupling of Zr is rough; never the lowest charge", "HSE06": -18.6, "DD-PBE0": -18.2, "r²SCAN": -17.9, "PBEsol": -14.3}, {"member": "F_O, S = 1/2", "note": "on site 2 of O's 2 kinds (3 Zr at a mean 2.09 Å in the crystal); a small coupling of Zr is rough; never the lowest charge", "HSE06": 18.1, "DD-PBE0": 15.5, "r²SCAN": 14.1, "PBEsol": 11.2}, {"member": "H_i, S = 1/2", "note": "a small coupling of Zr is rough; never the lowest charge", "HSE06": -17.5, "DD-PBE0": -17.6, "r²SCAN": -16.5, "PBEsol": -15.7}, {"member": "Nb_Zr, S = 1/2", "note": "a small coupling of Zr is rough; never the lowest charge", "HSE06": 16.8, "DD-PBE0": 16.4, "r²SCAN": 14.1, "PBEsol": 11.7}, {"member": "Ta_Zr, S = 1/2", "note": "a small coupling of Zr is rough; never the lowest charge", "HSE06": 17.6, "DD-PBE0": 15.5, "r²SCAN": 13.9, "PBEsol": 11.7}], "agreement": {"margin": 1.0, "all methods": {"on_each_member's_sign": {"agree": 5, "disagree": 0}, "on_each_pair's_order": {"agree": 6, "disagree": 1, "too_close_to_tell": 3}}, "DD-PBE0 against HSE06": {"on_each_member's_sign": {"agree": 5, "disagree": 0}, "on_each_pair's_order": {"agree": 6, "disagree": 0, "too_close_to_tell": 4}, "mean_difference": -0.96, "mean_absolute_difference_as_percent_of_the_mean_size": 6.3, "mean_absolute_difference_in_changes_between_members_as_percent_of_their_mean_size": 7.4}, "r²SCAN against HSE06": {"on_each_member's_sign": {"agree": 5, "disagree": 0}, "on_each_pair's_order": {"agree": 7, "disagree": 0, "too_close_to_tell": 3}, "mean_difference": -1.74, "mean_absolute_difference_as_percent_of_the_mean_size": 13.7, "mean_absolute_difference_in_changes_between_members_as_percent_of_their_mean_size": 13.3}, "PBEsol against HSE06": {"on_each_member's_sign": {"agree": 5, "disagree": 0}, "on_each_pair's_order": {"agree": 6, "disagree": 1, "too_close_to_tell": 3}, "mean_difference": -2.36, "mean_absolute_difference_as_percent_of_the_mean_size": 27.1, "mean_absolute_difference_in_changes_between_members_as_percent_of_their_mean_size": 27.7}}}]}